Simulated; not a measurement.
{"series": "Wet etching by HF₂⁻, with 3 further water molecules: MCl₂(H₂O)–NHM(OH)₂(H₂O)", "what_changes": "the element M", "about": "These values are gathered from the members' own records, and the series may have further members that aren't given here. A pair of members is compared in the methods that have both. The methods disagree on it if two put it in opposite orders, each by more than any stated margin, and it's otherwise too close to tell if one is within that margin. Signs are counted likewise. A percentage is null where the mean size is within the margin. Agreement between methods doesn't show that they're right.", "quantities": [{"quantity": "the free-energy barrier at 25 °C, in kJ/mol, as the largest rise from the separate reactants, their complex or an intermediate", "methods_and_checks": ["Each cluster is a free molecule, whose name gives the bond that breaks after a dash, or as atoms 1 and 2 of its SMILES, and one step's rate isn't a film's etch rate. The functionals' values are def2-TZVPD single points by PySCF 2.15.1, in SMD water unless another continuum is named, on B3LYP-D4's structures, which a learned potential proposed, and with B3LYP-D4's vibrations. Any CCSD(T) is Psi4 1.11's DLPNO, with MP2's correction to the basis limit and ωB97M-V's solvation. The separate reactants are the cluster alone, and the etchant with its waters, each at 1 mol/L but for water, which is pure. Every method's barrier is along the path whose top is the lowest found by ωB97M-V, though it may start from a minimum beside that path, and every method's highest free energy is on that same path, which needn't be the lowest by the other methods. These calculations missed their check against measurements. ωB97M-V's barriers are 13 kJ/mol (17%) off on average for molecules in water, and order 49 of 53 clearly different pairs rightly, but its differences are about as far off as the measured ones are large. Against films' etch rates it's 27 kJ/mol (30%) off for Si, Ge and their compounds, and 44 (54%) too low for metals' oxides. It orders only 24 of 35 clear pairs of films rightly, and wrongly makes nitride faster than silica in dilute HF, and Ge slower than Si in H₂O₂.", "A metal starts with at most four neighbours here, fewer than it has in many solids, and so may react far more easily than its film. Its levels include its uptake of water, which is taken to be fast, so they aren't like for like with a nonmetal's. It can take up only the case's own few waters, which it shares with any second metal, so it may still have too few."], "members": [{"member": "AlCl₂(H₂O)–NHAl(OH)₂(H₂O)", "note": "Binding first. The cluster's form has NH₂(Al)(Al) and OH(Al) in place of the named form's NH(Al)(Al) and OH₂(Al), since none was found that is clearly lower by ωB97M-V.", "ωB97M-V": 43.7, "PBE0-D3(BJ)": 63.9, "r²SCAN-D4": 48.6, "LC-ωPBE-D3(BJ)": 51.1, "ωB97M-V in C-PCM": 36.0}, {"member": "GaCl₂(H₂O)–NHGa(OH)₂(H₂O)", "note": "Binding first. The cluster's form has NH₂(Ga)(Ga) and OH(Ga) in place of the named form's NH(Ga)(Ga) and OH₂(Ga), since none was found that is clearly lower by ωB97M-V.", "ωB97M-V": 51.4, "PBE0-D3(BJ)": 52.6, "r²SCAN-D4": 55.9, "LC-ωPBE-D3(BJ)": 57.5, "ωB97M-V in C-PCM": 42.9}, {"member": "InCl₂(H₂O)–NHIn(OH)₂(H₂O)", "note": "Binding first. The cluster's form has NH₂(In)(In) and OH(In) in place of the named form's NH(In)(In) and OH₂(In), since none was found that is clearly lower by ωB97M-V.", "ωB97M-V": 69.3, "PBE0-D3(BJ)": 61.8, "r²SCAN-D4": 62.5, "LC-ωPBE-D3(BJ)": 68.1, "ωB97M-V in C-PCM": 72.3}, {"member": "ScCl₂(H₂O)–NHSc(OH)₂(H₂O)", "note": "Binding first. The cluster's form has NH₂(Sc)(Sc) and OH(Sc) in place of the named form's NH(Sc)(Sc) and OH₂(Sc), since none was found that is clearly lower by ωB97M-V. Its record lists a doubt.", "ωB97M-V": 60.9, "PBE0-D3(BJ)": 50.3, "r²SCAN-D4": 51.0, "LC-ωPBE-D3(BJ)": 57.6, "ωB97M-V in C-PCM": 61.9}], "agreement": {"margin": 4.0, "all methods": {"on_each_member's_sign": {"agree": 4, "disagree": 0}, "on_each_pair's_order": {"agree": 2, "disagree": 3, "too_close_to_tell": 1}}, "PBE0-D3(BJ) against ωB97M-V": {"on_each_member's_sign": {"agree": 4, "disagree": 0}, "on_each_pair's_order": {"agree": 2, "disagree": 2, "too_close_to_tell": 2}, "mean_difference": 0.825, "mean_absolute_difference_as_percent_of_the_mean_size": 17.5, "mean_absolute_difference_in_changes_between_members_as_percent_of_their_mean_size": 117.1}, "r²SCAN-D4 against ωB97M-V": {"on_each_member's_sign": {"agree": 4, "disagree": 0}, "on_each_pair's_order": {"agree": 4, "disagree": 1, "too_close_to_tell": 1}, "mean_difference": -1.82, "mean_absolute_difference_as_percent_of_the_mean_size": 11.6, "mean_absolute_difference_in_changes_between_members_as_percent_of_their_mean_size": 64.5}, "LC-ωPBE-D3(BJ) against ωB97M-V": {"on_each_member's_sign": {"agree": 4, "disagree": 0}, "on_each_pair's_order": {"agree": 5, "disagree": 0, "too_close_to_tell": 1}, "mean_difference": 2.25, "mean_absolute_difference_as_percent_of_the_mean_size": 8.0, "mean_absolute_difference_in_changes_between_members_as_percent_of_their_mean_size": 45.7}, "ωB97M-V in C-PCM against ωB97M-V": {"on_each_member's_sign": {"agree": 4, "disagree": 0}, "on_each_pair's_order": {"agree": 6, "disagree": 0}, "mean_difference": -3.05, "mean_absolute_difference_as_percent_of_the_mean_size": 9.0, "mean_absolute_difference_in_changes_between_members_as_percent_of_their_mean_size": 50.1}}}, {"quantity": "the path's highest free energy above the separate reactants at 25 °C, in kJ/mol", "methods_and_checks": ["Each cluster is a free molecule, whose name gives the bond that breaks after a dash, or as atoms 1 and 2 of its SMILES, and one step's rate isn't a film's etch rate. The functionals' values are def2-TZVPD single points by PySCF 2.15.1, in SMD water unless another continuum is named, on B3LYP-D4's structures, which a learned potential proposed, and with B3LYP-D4's vibrations. Any CCSD(T) is Psi4 1.11's DLPNO, with MP2's correction to the basis limit and ωB97M-V's solvation. The separate reactants are the cluster alone, and the etchant with its waters, each at 1 mol/L but for water, which is pure. Every method's barrier is along the path whose top is the lowest found by ωB97M-V, though it may start from a minimum beside that path, and every method's highest free energy is on that same path, which needn't be the lowest by the other methods. These calculations missed their check against measurements. ωB97M-V's barriers are 13 kJ/mol (17%) off on average for molecules in water, and order 49 of 53 clearly different pairs rightly, but its differences are about as far off as the measured ones are large. Against films' etch rates it's 27 kJ/mol (30%) off for Si, Ge and their compounds, and 44 (54%) too low for metals' oxides. It orders only 24 of 35 clear pairs of films rightly, and wrongly makes nitride faster than silica in dilute HF, and Ge slower than Si in H₂O₂.", "A metal starts with at most four neighbours here, fewer than it has in many solids, and so may react far more easily than its film. Its levels include its uptake of water, which is taken to be fast, so they aren't like for like with a nonmetal's. It can take up only the case's own few waters, which it shares with any second metal, so it may still have too few."], "members": [{"member": "AlCl₂(H₂O)–NHAl(OH)₂(H₂O)", "ωB97M-V": 10.9, "PBE0-D3(BJ)": 21.6, "r²SCAN-D4": 0.4, "LC-ωPBE-D3(BJ)": 18.2, "ωB97M-V in C-PCM": -7.3}, {"member": "GaCl₂(H₂O)–NHGa(OH)₂(H₂O)", "ωB97M-V": 40.8, "PBE0-D3(BJ)": 44.2, "r²SCAN-D4": 31.5, "LC-ωPBE-D3(BJ)": 57.5, "ωB97M-V in C-PCM": 18.9}, {"member": "InCl₂(H₂O)–NHIn(OH)₂(H₂O)", "ωB97M-V": 11.2, "PBE0-D3(BJ)": 23.5, "r²SCAN-D4": -6.6, "LC-ωPBE-D3(BJ)": 27.0, "ωB97M-V in C-PCM": -25.9}, {"member": "ScCl₂(H₂O)–NHSc(OH)₂(H₂O)", "ωB97M-V": -59.7, "PBE0-D3(BJ)": -38.6, "r²SCAN-D4": -58.9, "LC-ωPBE-D3(BJ)": -48.1, "ωB97M-V in C-PCM": -97.3}], "agreement": {"margin": 4.0, "all methods": {"on_each_member's_sign": {"agree": 2, "disagree": 2}, "on_each_pair's_order": {"agree": 5, "disagree": 1}}, "PBE0-D3(BJ) against ωB97M-V": {"on_each_member's_sign": {"agree": 4, "disagree": 0}, "on_each_pair's_order": {"agree": 5, "disagree": 0, "too_close_to_tell": 1}, "mean_difference": 11.9, "mean_absolute_difference_as_percent_of_the_mean_size": 38.7, "mean_absolute_difference_in_changes_between_members_as_percent_of_their_mean_size": 18.1}, "r²SCAN-D4 against ωB97M-V": {"on_each_member's_sign": {"agree": 2, "disagree": 1, "too_close_to_tell": 1}, "on_each_pair's_order": {"agree": 5, "disagree": 0, "too_close_to_tell": 1}, "mean_difference": -9.2, "mean_absolute_difference_as_percent_of_the_mean_size": 31.3, "mean_absolute_difference_in_changes_between_members_as_percent_of_their_mean_size": 18.9}, "LC-ωPBE-D3(BJ) against ωB97M-V": {"on_each_member's_sign": {"agree": 4, "disagree": 0}, "on_each_pair's_order": {"agree": 5, "disagree": 0, "too_close_to_tell": 1}, "mean_difference": 12.9, "mean_absolute_difference_as_percent_of_the_mean_size": 41.9, "mean_absolute_difference_in_changes_between_members_as_percent_of_their_mean_size": 10.7}, "ωB97M-V in C-PCM against ωB97M-V": {"on_each_member's_sign": {"agree": 2, "disagree": 2}, "on_each_pair's_order": {"agree": 5, "disagree": 0, "too_close_to_tell": 1}, "mean_difference": -28.7, "mean_absolute_difference_as_percent_of_the_mean_size": 93.6, "mean_absolute_difference_in_changes_between_members_as_percent_of_their_mean_size": 24.3}}}]}